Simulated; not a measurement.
{"series": "The slip by 1/3[1 -1 0 0] on (0 0 0 1), in the glide set in wurtzite GaN, by normal strain", "what_changes": "the normal strain", "about": "These values are gathered from the members' own records, and the series may have further members that aren't given here. A pair of members is compared in the methods that have both. The methods disagree on it if two put it in opposite orders, each by more than any stated margin, and it's otherwise too close to tell if one is within that margin. Signs are counted likewise. A percentage is null where the mean size is within the margin. Agreement between methods doesn't show that they're right.", "quantities": [{"quantity": "the highest energy on the straight path, in mJ/m²", "methods_and_checks": [{"for": ["−3% of normal strain", "+3% of normal strain"], "about": "r²SCAN relaxed a member in the DFT code, with plane waves and PAW, and any other functional is a single point on that structure, scaled to its own volume but for HSE06 and TASK. The strain lies along the normal, with the plane's lattice held. Every functional's energy is at r²SCAN's constant normal stress, and counts the work done against that, which is most of the strain's effect, so their agreement on it says little. The energy of slip hasn't been checked against measurements. The effect of strain or of carriers hasn't been checked against measurements."}, {"for": ["none"], "about": "r²SCAN relaxed a member in the DFT code, with plane waves and PAW, and any other functional is a single point on that structure, scaled to its own volume but for HSE06 and TASK. The energy of slip hasn't been checked against measurements."}], "members": [{"member": "−3% of normal strain", "r2SCAN": 2146.0, "HSE06": 2184.0, "PBEsol": 2075.0, "LDA": 2192.0}, {"member": "none", "r2SCAN": 1913.0, "HSE06": 1946.0, "PBEsol": 1836.0, "LDA": 1952.0}, {"member": "+3% of normal strain", "r2SCAN": 1729.0, "HSE06": 1758.0, "PBEsol": 1647.0, "LDA": 1760.0}], "agreement": {"margin": 5.0, "all methods": {"on_each_member's_sign": {"agree": 3, "disagree": 0}, "on_each_pair's_order": {"agree": 3, "disagree": 0}}, "HSE06 against r2SCAN": {"on_each_member's_sign": {"agree": 3, "disagree": 0}, "on_each_pair's_order": {"agree": 3, "disagree": 0}, "mean_difference": 33.3, "mean_absolute_difference_as_percent_of_the_mean_size": 1.7, "mean_absolute_difference_in_changes_between_members_as_percent_of_their_mean_size": 2.2}, "PBEsol against r2SCAN": {"on_each_member's_sign": {"agree": 3, "disagree": 0}, "on_each_pair's_order": {"agree": 3, "disagree": 0}, "mean_difference": -76.7, "mean_absolute_difference_as_percent_of_the_mean_size": 4.0, "mean_absolute_difference_in_changes_between_members_as_percent_of_their_mean_size": 2.6}, "LDA against r2SCAN": {"on_each_member's_sign": {"agree": 3, "disagree": 0}, "on_each_pair's_order": {"agree": 3, "disagree": 0}, "mean_difference": 38.7, "mean_absolute_difference_as_percent_of_the_mean_size": 2.0, "mean_absolute_difference_in_changes_between_members_as_percent_of_their_mean_size": 3.6}}}]}